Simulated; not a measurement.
{"film": "amorphous In–Zn oxide (In:Zn = 5:1)", "defect": "one added O", "series": "Added O atoms in amorphous In–Zn oxide (In:Zn = 5:1), from site to site", "method": "Plane-wave PAW DFT in our DFT code, at the one k-point (¼, ¼, ¼) and at the film's own fixed lattice. r²SCAN found the structures, with the middle of a smooth cutoff at 330 eV in the searches and then at 540 eV. HSE06, DD-PBE0 and HISS are single points at those structures, at 510 eV. DD-PBE0 has 1/ε∞ = 0.244 of exact exchange, by the film's calculated ε∞, and HISS is a double range-separated hybrid. An even number of electrons was relaxed without spin, and then tested for a lower magnetic state in r²SCAN, but in the hybrids only at a peroxide's saddles with a narrow gap. \"HSE06, relaxed\" is no single point, but has each structure converged again in HSE06. At each charge DFT relaxed starting structures about the site. Where a first round of those gave a form of the wanted sort, with an even number of electrons, a learned potential proposed more. The lowest form of that sort was taken, which needn't be the lowest in the cell. Where hops were searched, it then settled, step by step, into any lower minimum that it reaches with its charge kept, either over less than 0.2 eV or, if that minimum is no hop away, by a way no higher than its lowest hop. The film wasn't annealed about it. At −2 the added O is an oxide ion like the rest, and is taken to be the one that is left over when all O are matched to the perfect film's sites by the least movement. At 0 two O are bonded, as a peroxide. The first starts lay within about 3.5 Å of the chosen O, and were followed wherever they relaxed to. The charge −1, which has one hole within 4.2 Å of the added O, was searched from their forms. A single hole counts as trapped if two atoms have at least 0.45 of its spin in r²SCAN, by Hirshfeld's moments. r²SCAN tends to spread a hole, and to distort the film too little about it. It may find none where a hybrid would, and the hybrids' single points may bind one too weakly. That, or a missed form, would make the correlation energy U too low. So a hole was also relaxed in HSE06 directly, with the metals pushed back from one O near the defect, and the spin set there. It began from r²SCAN's lowest minimum, or from the form with no hole, and r²SCAN's starts may include its result. In \"HSE06, relaxed\", levels and comparisons between sites take the lower of the two forms, unless that hole went over 4.2 Å away. Where it's over 0.1 eV the lower, those comparisons leave out the other methods' values that involve this charge, as a film's means always do. They leave out those values in every method where HSE06's hole didn't stay at the defect, and r²SCAN's lies over 0.2 eV above one that spread or went elsewhere. A hop moves the defect by over 1.5 Å, or changes which anions are bonded to each other. It keeps its charge all the way, and in r²SCAN has a barrier back of at least 0.15 eV. Ways on which the charge leaves for a band weren't aimed at, and don't count. An oxide ion often moves by pushing on the next, so any O within 3 Å of it may make that move. But where the spare's own place moves no more than 1.5 Å, it's called a rearrangement, and isn't ranked among the ion's hops. A peroxide's paths were searched without spin, so a lower one on which its two holes part would be missed. A hop's barrier is r²SCAN's highest saddle over the start, with no zero-point energy or correction for images. Where it has several, those within 0.1 eV of that one were tested too, and some lower ones, as where its prefactor is large. So was every saddle at which a peroxide's bond is over 1.6 Å long, or shared with a third O, as the hybrids raise those. Its rate adds the waiting time over any of them that lengthens the wait by a quarter or more in some method. An untested one may still be the slowest. A rate is along that one way, and counts no time in any minimum but the start. A hop's end may fall further. A single hop may be undone, so these aren't the activation energies of diffusion. Climbing-image nudged elastic bands (NEBs) ran towards the likeliest neighbouring minima. A saddle was sought at each hump, and any that converged was relaxed down both sides, until saddles, or NEBs with no hump, joined the two ends, or a few rounds had run. The lowest hops found are given, with each sort of end in turn. Rates are from harmonic transition-state theory with quantum modes and no thermal expansion, times Skodje and Truhlar's tunnelling factor for a parabolic barrier. A prefactor is one saddle's rate divided by exp(−barrier/kT), so it includes the zero-point energy, which the barrier leaves out. Every method's rate has r²SCAN's prefactor, in which any other mode within 15 cm⁻¹ of zero counts as 15. The modes are the whole cell's, at the lower cutoff. Structures and charges are r²SCAN's. A way that was still unjoined after a few rounds of NEBs was dropped, unless those put it under every joined hop, in which case more were run. In, Ga and Zn count as bonded to O, F or N within 2.65, 2.35 and 2.5 Å, and to Cl within 0.35 more. Two anions are bonded within 2.1 Å, or 2.3 with Cl. A metal's count of O leaves out an added O₂. Its bond to O is broken or made if it passes that length by 0.15 Å on both sides.", "film's_making": "The film is modelled by 7 cubic, periodic and stoichiometric cells of 174 atoms, with no surface and no hydrogen of their own. A learned potential cooled each from a melt, at 30 K/ps from 1,900 to 700 K, at no pressure. Most compositions were cooled more slowly, but those like this one then tend to crystallise. 1 more of this film's cells was dropped for beginning to crystallise. r²SCAN relaxed the cells to zero pressure, though a cube keeps a shear stress of about 1 GPa, and aged them: it put a vacancy (neutral, and +2) or a proton at each O, or a hydride beside each metal atom, relaxed, undid that and relaxed again, and kept any form that was over 0.04 eV lower with no O–O or metal–metal bond. A wider search can still find lower ones. A sputtered or ALD film isn't made so, and its structure may differ.", "known_errors": "At 14 sites of seven such defects in two compositions, r²SCAN's search was repeated with about twice the starts and paths. Two, of F and Cl in an O's place, found lower starts and hadn't ended. Of the others' 14 lowest barriers, eight stayed within 0.05 eV, and six fell, by 3 to 23%, so a lower hop is often missed. Converged again in cells four times as large, in r²SCAN at the lower cutoff, 13 barriers moved by 0.06 eV (root mean square; 4% of their mean), and one of them by about 20%. Another, which moves 26 atoms, didn't converge there. At the same structures, 94 r²SCAN barriers, none of them O₂'s, differed in VASP by 0.05 eV (root mean square; 4% of their mean), and the oxide ion's by 9%. Against the RPA at the same structures, 131 barriers of F, Cl, N₂ and the oxide ion differed by 8% in r²SCAN, 4% in HSE06, 5% in DD-PBE0 and 14% in HISS (root mean squares, over their mean of 1.3 eV). But 31 of a peroxide were on average 5% under the RPA's in r²SCAN, and 28% over it in HSE06, 33% in DD-PBE0 and 55% in HISS. These defects' prefactors weren't tested, and nor was the harmonic approximation.", "lab_check": "We know of no measured barrier or rate that is surely this defect's, so these values are unchecked.", "cell": {"atoms": "In60 Zn12 O102", "side_Å": 13.25, "film's_density_g/cm³": 6.63}, "site": "cell 4, site 76, an O that was chosen at random, apart from its cell's others", "charges": [{"charge": "−2", "start": {"it_is": "an oxide ion", "its_anions": [{"atom": "O", "its_metals_(and_how_many_O_each_has)": "In at 2.15 Å (6 O), In at 2.24 Å (6 O), In at 2.25 Å (6 O), In at 2.36 Å (6 O)", "Bader_charge_e": -1.3}]}, "other_charges'_lowest_forms,_with_electrons_at_the_conduction_edge": {"0": {"away_Å": 6.4, "over_this_start,_with_that_move_but_no_barrier_eV": {"r²SCAN": 0.54, "HSE06": 0.67, "DD-PBE0": 1.24, "HISS": 1.51, "HSE06, relaxed": 0.77}}, "−1": {"away_Å": 0.6, "over_this_start,_with_that_move_but_no_barrier_eV": {"r²SCAN": 0.48, "HSE06": 0.79, "DD-PBE0": 1.07, "HISS": 1.28, "HSE06, relaxed": 0.8}}}, "search": "22 relaxations at neighbouring places, 35 NEBs and 36 saddles, some of which may be the same", "hops": [{"hop": "the spare oxide ion moves on", "the_spare's_place_moves,_whichever_O_takes_it,_by_Å": 4.45, "saddles_on_the_way": 1, "film's_change": {"furthest_move": "O by 2.82 Å", "move_over_0.5_Å": "3 O, 1 Zn and 3 In", "bonds_broken": "8 In–O and 3 Zn–O", "bonds_made": "6 In–O and 2 Zn–O"}, "saddle": {"its_unstable_mode_moves_most": "O", "moving_O's_metals": "In at 2.05 Å (6 O), In at 2.05 Å (5 O)", "atoms_within_3.5_Å_of_the_moving_O_xyz": "O 0.00 0.00 0.00; In 1.78 -0.10 1.01; In -0.98 -1.32 -1.23; O 0.44 1.89 1.76; Zn 1.06 2.47 0.01; O 0.71 -1.29 -2.47; O -2.46 -1.89 0.27; O -2.20 0.02 -2.36; O 2.97 -1.39 -0.46; O 2.89 1.60 0.22", "imaginary_wavenumber_cm⁻¹": 94}, "end": {"it_is": "an oxide ion", "its_anions": [{"atom": "O", "its_metals_(and_how_many_O_each_has)": "Zn at 1.92 Å (4 O), In at 2.17 Å (6 O), In at 2.19 Å (5 O)", "Bader_charge_e": -1.3}]}, "end_over_the_start_eV": {"r²SCAN": -0.29, "HSE06": -0.44, "DD-PBE0": -0.43, "HISS": -0.59, "HSE06, relaxed": -0.46}, "barrier_eV": {"r²SCAN": 1.26, "HSE06": 1.17, "DD-PBE0": 1.17, "HISS": 1.11, "HSE06, relaxed": 1.19}, "barrier's_range_across_methods": {"eV": 0.14, "percent_of_their_mean": 12}, "repeats": [{"method": "Exact exchange with RPA correlation in our DFT code, on r²SCAN's orbitals, with a screening cutoff of 200 eV and at the same k-point and structures. The program warns of so coarse a mesh, but in one InGaZnO₄ cell a 2×2×2 one moved a level and two barriers of vacancies or H by under 0.01 eV (about 1% of a barrier).", "barrier_eV": 1.25}], "zero-point_change_eV": 0.01, "rates": {"100 °C": {"prefactor_THz": 31.0, "log10_of_the_rate_per_second": {"HSE06": -2.3, "DD-PBE0": -2.4, "HISS": -1.6, "HSE06, relaxed": -2.6}, "range_in_decades": 1.0}, "250 °C": {"prefactor_THz": 37.0, "log10_of_the_rate_per_second": {"HSE06": 2.3, "DD-PBE0": 2.2, "HISS": 2.8, "HSE06, relaxed": 2.1}, "range_in_decades": 0.7}, "400 °C": {"prefactor_THz": 40.0, "log10_of_the_rate_per_second": {"HSE06": 4.8, "DD-PBE0": 4.8, "HISS": 5.3, "HSE06, relaxed": 4.7}, "range_in_decades": 0.6}}, "notes": ["At the saddle, in r²SCAN, the highest filled level lies over the conduction edge or within 0.3 eV of it, so in a larger cell the band may take its electrons."]}, {"hop": "the spare oxide ion moves on", "the_spare's_place_moves,_whichever_O_takes_it,_by_Å": 4.01, "saddles_on_the_way": 2, "film's_change": {"furthest_move": "O by 3.03 Å", "move_over_0.5_Å": "5 O", "bonds_broken": "5 In–O and 2 Zn–O", "bonds_made": "3 In–O and 2 Zn–O"}, "saddle": {"its_unstable_mode_moves_most": "O", "moving_O's_metals": "In at 2.02 Å (5 O), In at 2.10 Å (5 O), In at 2.22 Å (6 O)", "atoms_within_3.5_Å_of_the_moving_O_xyz": "O 0.00 0.00 0.00; In 1.93 0.19 0.56; In -1.66 -1.27 -0.13; In -0.88 1.93 -0.68; O -1.93 0.25 -1.62; O 1.13 0.27 2.56; In -0.87 1.11 2.46; O 0.01 2.65 1.08; O -2.38 1.49 0.93; O 1.50 -2.53 -0.60; O 0.89 2.28 -1.85; In 1.09 0.47 -2.85; O 2.79 -0.07 -1.42; O -1.03 -2.66 1.30", "imaginary_wavenumber_cm⁻¹": 118}, "end": {"it_is": "an oxide ion", "its_anions": [{"atom": "O", "its_metals_(and_how_many_O_each_has)": "In at 2.11 Å (6 O), In at 2.19 Å (5 O), In at 2.20 Å (6 O), In at 2.28 Å (6 O)", "Bader_charge_e": -1.28}]}, "end_over_the_start_eV": {"r²SCAN": 0.97, "HSE06": 0.87, "DD-PBE0": 0.88, "HISS": 0.76, "HSE06, relaxed": 0.9}, "barrier_eV": {"r²SCAN": 1.4, "HSE06": 1.3, "DD-PBE0": 1.31, "HISS": 1.17, "HSE06, relaxed": 1.33}, "barrier's_range_across_methods": {"eV": 0.23, "percent_of_their_mean": 18}, "zero-point_change_eV": 0.03, "rates": {"100 °C": {"prefactor_THz": 3.7, "log10_of_the_rate_per_second": {"r²SCAN": -6.4, "HSE06": -5.0, "DD-PBE0": -5.1, "HISS": -3.3, "HSE06, relaxed": -5.4}, "range_in_decades": 3.1}, "250 °C": {"prefactor_THz": 4.6, "log10_of_the_rate_per_second": {"r²SCAN": -0.8, "HSE06": 0.1, "DD-PBE0": 0.1, "HISS": 1.4, "HSE06, relaxed": -0.1}, "range_in_decades": 2.2}, "400 °C": {"prefactor_THz": 5.1, "log10_of_the_rate_per_second": {"r²SCAN": 2.2, "HSE06": 3.0, "DD-PBE0": 2.9, "HISS": 3.9, "HSE06, relaxed": 2.8}, "range_in_decades": 1.7}}}], "barriers_of_the_other_hops_that_were_found,_in_r²SCAN_at_the_lower_cutoff_eV": [1.51, 1.58, 1.69, 1.94, 2.35], "notes": ["r²SCAN's search also met a minimum 0.40 eV under the start, with the defect 4.5 Å away and 8 of the atoms moved by over 0.5 Å.", "In r²SCAN, HSE06, DD-PBE0 and relaxed HSE06, another charge's lowest form lies under the top of every hop that was found, so it may sooner change its charge. Doing so in place may take more."]}, {"charge": "0", "start": {"it_is": "a peroxide ion", "bonds": ["O–O at 1.485 Å"], "its_anions": [{"atom": "O", "its_metals_(and_how_many_O_each_has)": "In at 2.16 Å (6 O), In at 2.24 Å (5 O)", "Bader_charge_e": -0.72}, {"atom": "O", "its_metals_(and_how_many_O_each_has)": "In at 2.16 Å (6 O), In at 2.28 Å (6 O)", "Bader_charge_e": -0.71}]}, "other_charges'_lowest_forms,_with_electrons_at_the_conduction_edge": {"−1": {"away_Å": 6.8, "over_this_start,_with_that_move_but_no_barrier_eV": {"r²SCAN": -0.06, "HSE06": 0.12, "DD-PBE0": -0.17, "HISS": -0.23, "HSE06, relaxed": 0.02}}, "−2": {"away_Å": 6.4, "over_this_start,_with_that_move_but_no_barrier_eV": {"r²SCAN": -0.54, "HSE06": -0.67, "DD-PBE0": -1.24, "HISS": -1.51, "HSE06, relaxed": -0.77}}}, "search": "36 relaxations at neighbouring places, 11 NEBs and 13 saddles, some of which may be the same", "hops": [{"hop": "the peroxide moves whole", "saddles_on_the_way": 2, "film's_change": {"furthest_move": "O by 3.25 Å", "move_over_0.5_Å": "3 O", "bonds_broken": "3 In–O", "bonds_made": "3 In–O"}, "saddle": {"its_unstable_mode_moves_most": "O", "bonds": ["O–O at 1.483 Å"], "its_anions": [{"atom": "O", "its_metals_(and_how_many_O_each_has)": "In at 2.04 Å (5 O), In at 2.62 Å (6 O)", "Bader_charge_e": -0.7}, {"atom": "O", "its_metals_(and_how_many_O_each_has)": "In at 2.22 Å (5 O), In at 2.33 Å (6 O)", "Bader_charge_e": -0.73}], "moving_O's_metals": "In at 2.04 Å (5 O), In at 2.62 Å (6 O)", "atoms_within_3.5_Å_of_the_moving_O_xyz": "O 0.00 0.00 0.00; O -0.43 1.42 0.03; In -0.07 -0.37 2.00; O 1.50 0.24 -1.96; In -0.42 -0.40 -2.56; O -1.32 -1.99 -1.36; O -1.73 -1.65 1.46; O 1.32 -2.44 0.65; In 1.06 2.38 -1.30; Zn -0.71 -2.81 0.32; In 2.50 -1.28 -0.86; In -2.36 2.08 -1.11; O 1.13 1.14 2.97; O -2.24 0.55 -2.60; Zn -3.13 -1.24 -0.92", "imaginary_wavenumber_cm⁻¹": 90}, "end": {"it_is": "a peroxide ion", "bonds": ["O–O at 1.535 Å"], "its_anions": [{"atom": "O", "its_metals_(and_how_many_O_each_has)": "In at 2.23 Å (6 O), In at 2.37 Å (6 O), In at 2.46 Å (6 O)", "Bader_charge_e": -0.73}, {"atom": "O", "its_metals_(and_how_many_O_each_has)": "In at 2.09 Å (6 O), In at 2.27 Å (6 O)", "Bader_charge_e": -0.74}]}, "end_over_the_start_eV": {"r²SCAN": 0.28, "HSE06": 0.27, "DD-PBE0": 0.28, "HISS": 0.32, "HSE06, relaxed": 0.27}, "barrier_eV": {"r²SCAN": 0.97, "HSE06": 0.91, "DD-PBE0": 0.91, "HISS": 0.88, "HSE06, relaxed": 0.88}, "barrier's_range_across_methods": {"eV": 0.09, "percent_of_their_mean": 10}, "repeats": [{"method": "Exact exchange with RPA correlation in our DFT code, on r²SCAN's orbitals, with a screening cutoff of 200 eV and at the same k-point and structures. The program warns of so coarse a mesh, but in one InGaZnO₄ cell a 2×2×2 one moved a level and two barriers of vacancies or H by under 0.01 eV (about 1% of a barrier).", "barrier_eV": 0.94}], "zero-point_change_eV": 0.0, "rates": {"100 °C": {"prefactor_THz": 25.0, "log10_of_the_rate_per_second": {"r²SCAN": 0.2, "HSE06": 1.1, "DD-PBE0": 1.1, "HISS": 1.5, "HSE06, relaxed": 1.5}, "range_in_decades": 1.3}, "250 °C": {"prefactor_THz": 29.0, "log10_of_the_rate_per_second": {"r²SCAN": 4.1, "HSE06": 4.7, "DD-PBE0": 4.7, "HISS": 4.9, "HSE06, relaxed": 5.0}, "range_in_decades": 0.9}, "400 °C": {"prefactor_THz": 30.0, "log10_of_the_rate_per_second": {"r²SCAN": 6.2, "HSE06": 6.7, "DD-PBE0": 6.6, "HISS": 6.9, "HSE06, relaxed": 6.9}, "range_in_decades": 0.7}}}], "barriers_of_the_other_hops_that_were_found,_in_r²SCAN_at_the_lower_cutoff_eV": [1.36, 1.66, 1.71, 1.78, 1.81, 1.84], "notes": ["In r²SCAN, HSE06, DD-PBE0, HISS and relaxed HSE06, another charge's lowest form lies under the top of every hop that was found, so it may sooner change its charge in a film that has free electrons. Doing so in place may take more."]}], "note_on_the_runs": "A run of rough relaxations has up to four, with the time of all and the steps of the longest.", "run_times": ["rough r²SCAN relaxations of a search, in our DFT code, 15 runs (175 atoms): 282 to 1,121 s each on 4 vCPUs (AMD EPYC, Intel Xeon).", "rough r²SCAN bands, with their saddles and descents, in our DFT code, 46 runs (175 atoms): 220 to 5,235 s each on 4 vCPUs (AMD EPYC, AMD EPYC 9755, Intel Xeon).", "r²SCAN saddle search and single point, in our DFT code, 3 runs (175 atoms): 333 to 531 s each on 8 vCPUs (AMD EPYC, AMD EPYC 9755, Intel Xeon).", "single points in HSE06, DD-PBE0, HISS, with the search for lower states, in our DFT code, 6 runs (175 atoms): 41 to 99 s each on one H100.", "HSE06 saddle search and single point, in our DFT code, 3 runs (175 atoms): 32 to 61 s each on one H100.", "r²SCAN relaxation and single point, in our DFT code, 3 runs (175 atoms): 174 to 449 s each on 8 vCPUs (AMD EPYC, Intel Xeon).", "HSE06 relaxation and single point, in our DFT code, 3 runs (175 atoms): 23 to 28 s each on one H100.", "the whole cell's rough r²SCAN force constants, by finite differences, in our DFT code, 5 runs (175 atoms): 200 to 231 s each on one H100.", "single point with r²SCAN, then the RPA, in our DFT code, 4 runs (175 atoms): 331 to 333 s each on one H100."]}